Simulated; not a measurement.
{"material": "I-4 ZnIn₂Te₄(100) on P-4m2 AlInAs₂(100) [zincblende (110)]", "family": "junctions of semiconductors and insulators", "design": {"substrate": "AlInAs2", "film": "ZnIn2Te4", "fit": 1}, "method": "One abrupt interface between two stoichiometric slabs in vacuum, at 0 K, with the film strained to the substrate. Indices are on the axes of each space group's standard setting. Each crystal was relaxed beforehand in r²SCAN+rVV10 in VASP. The learned potential PET-MAD ranked its faces and endings, and with D3 chose the arrangement, and but for magnetic metals and some other magnets set the film's thinning and inner displacements and each slab's far face, which DFT holds as they are. r²SCAN+rVV10 in our DFT code (PAW, 480 eV, dipole correction) relaxed up to 6 Å on each side of the interface, and the same atoms of each slab alone, for up to three pairs of endings. The values are those of the pair with the highest work of separation less the cost of its two cuts, which is the potential's less what the bare slabs gain in DFT. Band edges are those of the unstrained bulk crystals in HSE06, plus any spin–orbit shift from r²SCAN in VASP, lined up by the atoms' potentials in each slab's middle, and followed to the interface along any field there.", "check_against_measurements": {"summary": "The valence offsets were compared with published measurements on 103 pairs, whatever face was measured, and the conduction offsets on 40, many of them derived from measured gaps. They were 0.91 and 0.93 eV off (root mean square). Half of the valence offsets were within 0.38 eV, but 19 missed by over 1 eV, and the worst by 3.9 eV. Sorted afterwards, those with a face that is said to be made neutral by a partly filled plane, or with a warning of a field, did no better than predicting no change, and those with a gap of over 6 eV were about 1.2 eV off. The work and the dipole are unchecked. About a fifth of the library was added after this comparison: most of its magnets, ordered alloys and semimetals, every crystal of over 24 atoms, and those with Pr, Nd or a noble gas.", "properties": {"valence offset": {"bar": "missed, with a mean error in a change of 0.92 eV, against a bar of 0.35 and 1.76 for predicting no change", "least_change_taken_as_resolved": "0.95 eV"}, "conduction offset": {"bar": "missed, with a mean error in a change of 0.70 eV, against a bar of 0.35 and 1.42 for predicting no change", "least_change_taken_as_resolved": "0.95 eV"}}}, "known_limit": "Our DFT code often warns that a k-mesh, which is shifted off Γ, lacks the crystal's symmetry. For 107 bulk crystals with that warning, the HSE06 gaps were within 0.1 eV of VASP's. Its effect on the slabs is untested.", "warnings": ["Under this face, AlInAs₂'s ordered cell has planes with unlike shares of In and Al, where a random alloy's are alike. So its bare levels and the values belong to this ordering and ending, and needn't be the alloy's.", "AlInAs₂ is a small ordered cell, which stands for a crystal whose mixed atoms are usually disordered. Its gap and band edges may differ from a random one's by a few tenths of an eV.", "Nothing tests how far the two crystals would react in time, or whether this interface could be grown. Other faces, endings or oxygen contents can give very different values."], "caution": "Some of these results are doubtful; see the notes after them.", "substrate": {"formula": "AlInAs2", "space_group": "P-4m2", "lattice_lengths_A": [4.14, 4.14, 5.898], "face": "(100)", "cells_in_the_ending": 1, "outer_planes_before_relaxing": "AlAs, InAs at 2.1 Å", "on_the_relaxed_bare_face": "each element's outermost atom lies at a depth of 0.0 Å for As, 0.8 Å for Al and 2.2 Å for In", "hse06_gap_eV": 1.4, "r2scan_rvv10_gap_without_spin_orbit_coupling_eV": 1.22, "spin_orbit_coupling_included": true, "bare_ionisation_energy_eV": 5.45, "bare_electron_affinity_eV": 4.05}, "film": {"formula": "ZnIn2Te4", "space_group": "I-4", "lattice_lengths_A": [6.153, 6.153, 12.383], "face": "(100)", "cells_in_the_ending": 1, "outer_planes_before_relaxing": "Te₂, ZnIn₂ at 1.8 Å (the cut goes through a plane of Te₃, and leaves it partly filled, with Te₂)", "on_the_relaxed_bare_face": "each element's outermost atom lies at a depth of 0.0 Å for Te, 1.6 Å for In and 2.2 Å for Zn", "note": "The lattice lengths are the unstrained crystal's, and the bare levels the strained film's.", "hse06_gap_eV": 1.45, "r2scan_rvv10_gap_without_spin_orbit_coupling_eV": 1.36, "spin_orbit_coupling_included": true, "bare_ionisation_energy_eV": 5.75, "bare_electron_affinity_eV": 4.3}, "fit": "1 cell of ZnIn₂Te₄(100) on 3 of AlInAs₂(100), with [010] along [001], in 73.3 Å² and 128 atoms; the film is strained by +0.3% and −4.1% in the plane and +2.2% along its normal", "values": {"valence_offset_eV": 0.29, "conduction_offset_eV": 0.33, "work_of_separation_J_per_m2": 0.5, "shortest_distance_across_A": 2.56, "interface_dipole_eV": 0.58, "alignment": "staggered (type II), with the lower conduction edge in AlInAs₂ and the higher valence edge in ZnIn₂Te₄"}, "standard_errors": {}, "definitions": {"valence_offset_eV": "The film's valence edge less the substrate's.", "conduction_offset_eV": "The film's conduction edge less the substrate's.", "work_of_separation_J_per_m2": "The energy to part the interface into two relaxed slabs, with the film still strained.", "shortest_distance_across_A": "The shortest distance between an atom of the substrate and one of the film.", "interface_dipole_eV": "How far joining raises the film's levels against the substrate's, from where a common vacuum level puts them."}, "search": ["the learned potential PET-MAD, with D3's dispersion, relaxed 32 placings of 2 pairs of endings, and has a work of separation of 0.47 J/m² for this one", "AlInAs₂ ends, before relaxing and in one cell of its face, in AlAs, InAs at 2.1 Å", "ZnIn₂Te₄ ends, before relaxing and in one cell of its face, in Te₂, ZnIn₂ at 1.8 Å (the cut goes through a plane of Te₃, and leaves it partly filled, with Te₂)", "AlInAs₂'s indices are on its ordered cell's axes, and its (100) is the (110) face of its parent zincblende"], "other_endings": ["in the same DFT with AlInAs₂ ending in InAs, AlAs at 2.1 Å, which ranks 0.09 J/m² behind: valence offset −0.08 eV, conduction offset −0.04 eV, dipole +0.33 eV and work of separation 0.42 J/m², with a bare ionisation energy of 5.33 eV for AlInAs₂ and Te–As nearest across (its joined cell's furthest atom, of Te, moved 1.08 Å)"], "bonding": "shortest distance across 2.56 Å (Zn–As, the film's atom first); contacts within 1.17 times their covalent radii and 0.7 Å of both atoms' shortest: Zn–As 1.4 per nm² at 2.56 Å, Te–Al 2.7 per nm² at 2.58–2.86 Å, Te–As 1.4 per nm² at 2.59 Å, In–Al 1.4 per nm² at 2.94 Å", "structure": {"cell_A": [[0.0, 5.898, 0.0], [-12.419, 0.0, 0.0], [0.0, 0.0, 64.0]], "symbols": "In As Al As In As Al As In As Al As In As Al As In As Al As In As Al As In As Al As In As Al As In As Al As In As Al As In As Al As In As Al As In As Al As In As Al As In As Al As In As Al As In As Al As In As Al As Te Te Zn In In Te Te Te Te Zn In In Te Te Te Te Zn In In Te Te Te Te Zn In In Te Te Te Te Zn In In Te Te Te Te Zn In In Te Te Te Te Zn In In Te Te Te Te Zn In In Te Te", "substrate_atoms": 72, "positions_from_the_learned_potential_A": [[-8.28, 5.46, 7.9], [-6.21, 4.08, 7.24], [-6.21, 2.95, 9.43], [-8.28, 1.6, 9.49], [-8.28, 5.88, 11.59], [-6.21, 4.27, 11.55], [-6.21, 2.95, 13.63], [-8.28, 1.6, 13.63], [-8.28, 0.0, 15.7], [-6.21, 4.3, 15.7], [-6.21, 2.95, 17.77], [-8.28, 1.6, 17.77], [-8.28, 0.0, 19.84], [-6.21, 4.3, 19.84], [-6.21, 2.95, 21.91], [-8.28, 1.6, 21.91], [-8.28, 0.0, 23.98], [-6.21, 4.3, 23.98], [-6.21, 2.96, 26.03], [-8.27, 1.62, 26.04], [-8.27, 0.15, 28.2], [-6.25, 4.33, 28.1], [-6.3, 2.6, 29.79], [-8.23, 1.41, 30.52], [-4.14, 5.46, 7.9], [-2.07, 4.08, 7.24], [-2.07, 2.95, 9.43], [-4.14, 1.6, 9.49], [-4.14, 5.88, 11.59], [-2.07, 4.27, 11.55], [-2.07, 2.95, 13.63], [-4.14, 1.6, 13.63], [-4.14, 0.0, 15.7], [-2.07, 4.3, 15.7], [-2.07, 2.95, 17.77], [-4.14, 1.6, 17.77], [-4.14, 0.0, 19.84], [-2.07, 4.3, 19.84], [-2.07, 2.95, 21.91], [-4.14, 1.6, 21.91], [-4.14, 0.0, 23.98], [-2.07, 4.3, 23.98], [-2.09, 2.88, 25.97], [-4.18, 1.57, 26.1], [-4.16, 0.01, 28.23], [-2.16, 4.26, 27.98], [-2.25, 2.87, 29.98], [-4.24, 1.47, 30.48], [-0.0, 5.46, 7.9], [-10.35, 4.08, 7.24], [-10.35, 2.95, 9.43], [-12.42, 1.6, 9.49], [-12.42, 5.88, 11.59], [-10.35, 4.27, 11.55], [-10.35, 2.95, 13.63], [0.0, 1.6, 13.63], [0.0, 0.0, 15.7], [-10.35, 4.3, 15.7], [-10.35, 2.95, 17.77], [0.0, 1.6, 17.77], [0.0, 0.0, 19.84], [-10.35, 4.3, 19.84], [-10.35, 2.95, 21.91], [0.0, 1.6, 21.91], [0.0, 0.0, 23.98], [-10.35, 4.3, 23.98], [-10.35, 2.95, 26.05], [-12.42, 1.57, 26.09], [-12.42, 5.74, 28.12], [-10.23, 4.34, 28.12], [-10.11, 2.98, 30.19], [-12.4, 1.87, 29.79], [-5.45, 1.3, 56.76], [-8.9, 4.26, 56.69], [-9.78, 3.24, 54.58], [-4.48, 2.44, 54.53], [-7.23, 5.77, 55.17], [-11.85, 4.45, 53.56], [-2.32, 1.11, 53.44], [-8.45, 1.54, 53.18], [-5.76, 4.36, 53.09], [-3.99, 5.8, 51.74], [-10.2, 5.82, 51.73], [-0.88, 2.86, 51.75], [-5.64, 1.51, 50.4], [-8.56, 4.07, 50.26], [-2.37, 4.57, 50.09], [-11.85, 1.28, 49.95], [-10.22, 2.86, 48.6], [-3.99, 2.85, 48.59], [-7.1, 5.8, 48.61], [-11.85, 4.45, 47.25], [-2.35, 1.12, 47.11], [-8.58, 1.62, 46.95], [-5.64, 4.23, 46.8], [-4.01, 5.81, 45.45], [-10.2, 5.8, 45.44], [-0.89, 2.86, 45.46], [-5.64, 1.51, 44.1], [-8.56, 4.07, 43.97], [-2.37, 4.57, 43.8], [-11.85, 1.28, 43.66], [-10.22, 2.86, 42.31], [-3.99, 2.85, 42.3], [-7.1, 5.8, 42.32], [-11.85, 4.45, 40.96], [-2.35, 1.12, 40.82], [-8.58, 1.62, 40.66], [-5.64, 4.23, 40.51], [-4.01, 5.81, 39.16], [-10.2, 5.8, 39.15], [-0.89, 2.86, 39.17], [-5.64, 1.51, 37.81], [-8.56, 4.07, 37.68], [-2.37, 4.57, 37.51], [-11.85, 1.28, 37.37], [-10.1, 2.7, 36.02], [-4.15, 3.02, 36.0], [-7.13, 5.84, 35.99], [-11.55, 4.59, 34.94], [-2.61, 1.11, 34.7], [-8.69, 1.39, 34.22], [-5.66, 4.37, 34.02], [-4.02, 0.14, 32.65], [-9.92, 4.71, 32.54], [-0.92, 2.98, 33.66], [-1.89, 4.7, 31.73], [-11.55, 1.35, 32.17]], "relaxed_positions_A": [[-8.28, 5.46, 7.9], [-6.21, 4.08, 7.24], [-6.21, 2.95, 9.43], [-8.28, 1.6, 9.49], [-8.28, 5.88, 11.59], [-6.21, 4.27, 11.55], [-6.21, 2.95, 13.63], [-8.28, 1.6, 13.63], [-8.28, 0.0, 15.7], [-6.21, 4.3, 15.7], [-6.21, 2.95, 17.77], [-8.28, 1.6, 17.77], [-8.28, 0.0, 19.84], [-6.21, 4.3, 19.84], [-6.21, 2.95, 21.91], [-8.28, 1.6, 21.91], [-8.28, 0.0, 23.98], [-6.21, 4.3, 23.98], [-6.22, 2.96, 26.04], [-8.27, 1.61, 26.05], [-8.29, 0.15, 28.22], [-6.26, 4.33, 28.1], [-6.3, 2.59, 29.8], [-8.24, 1.42, 30.52], [-4.14, 5.46, 7.9], [-2.07, 4.08, 7.24], [-2.07, 2.95, 9.43], [-4.14, 1.6, 9.49], [-4.14, 5.88, 11.59], [-2.07, 4.27, 11.55], [-2.07, 2.95, 13.63], [-4.14, 1.6, 13.63], [-4.14, 0.0, 15.7], [-2.07, 4.3, 15.7], [-2.07, 2.95, 17.77], [-4.14, 1.6, 17.77], [-4.14, 0.0, 19.84], [-2.07, 4.3, 19.84], [-2.07, 2.95, 21.91], [-4.14, 1.6, 21.91], [-4.14, 0.0, 23.98], [-2.07, 4.3, 23.98], [-2.1, 2.88, 25.97], [-4.18, 1.56, 26.1], [-4.17, 0.01, 28.24], [-2.17, 4.26, 27.97], [-2.26, 2.86, 29.98], [-4.24, 1.47, 30.49], [-0.0, 5.46, 7.9], [-10.35, 4.08, 7.24], [-10.35, 2.95, 9.43], [-12.42, 1.6, 9.49], [-12.42, 5.88, 11.59], [-10.35, 4.27, 11.55], [-10.35, 2.95, 13.63], [0.0, 1.6, 13.63], [0.0, 0.0, 15.7], [-10.35, 4.3, 15.7], [-10.35, 2.95, 17.77], [0.0, 1.6, 17.77], [0.0, 0.0, 19.84], [-10.35, 4.3, 19.84], [-10.35, 2.95, 21.91], [0.0, 1.6, 21.91], [0.0, 0.0, 23.98], [-10.35, 4.3, 23.98], [-10.35, 2.95, 26.07], [-12.42, 1.56, 26.09], [-12.43, 5.73, 28.13], [-10.25, 4.33, 28.14], [-10.12, 2.99, 30.25], [-12.42, 1.87, 29.76], [-5.44, 1.29, 56.77], [-8.89, 4.25, 56.71], [-9.77, 3.22, 54.6], [-4.47, 2.43, 54.55], [-7.22, 5.76, 55.18], [-11.85, 4.44, 53.57], [-2.31, 1.1, 53.45], [-8.44, 1.53, 53.19], [-5.75, 4.35, 53.1], [-3.99, 5.79, 51.76], [-10.19, 5.8, 51.75], [-0.88, 2.85, 51.76], [-5.63, 1.49, 50.41], [-8.56, 4.06, 50.27], [-2.36, 4.55, 50.11], [-11.85, 1.26, 49.96], [-10.22, 2.85, 48.62], [-3.98, 2.84, 48.6], [-7.09, 5.79, 48.63], [-11.84, 4.44, 47.27], [-2.35, 1.11, 47.13], [-8.57, 1.6, 46.96], [-5.64, 4.21, 46.82], [-4.01, 5.8, 45.47], [-10.19, 5.79, 45.46], [-0.88, 2.84, 45.48], [-5.63, 1.49, 44.12], [-8.56, 4.06, 43.98], [-2.36, 4.55, 43.82], [-11.85, 1.26, 43.67], [-10.22, 2.85, 42.32], [-3.98, 2.84, 42.31], [-7.09, 5.79, 42.33], [-11.84, 4.44, 40.97], [-2.35, 1.11, 40.84], [-8.57, 1.6, 40.67], [-5.64, 4.21, 40.53], [-4.01, 5.8, 39.18], [-10.19, 5.79, 39.17], [-0.88, 2.84, 39.19], [-5.63, 1.49, 37.83], [-8.56, 4.06, 37.69], [-2.36, 4.55, 37.53], [-11.85, 1.26, 37.38], [-10.1, 2.7, 36.03], [-4.15, 3.0, 36.01], [-7.12, 5.82, 36.0], [-11.5, 4.59, 34.9], [-2.59, 1.11, 34.69], [-8.66, 1.4, 34.24], [-5.66, 4.36, 34.01], [-4.0, 0.14, 32.66], [-9.8, 4.84, 32.51], [-0.91, 3.01, 33.67], [-1.86, 4.72, 31.72], [-11.55, 1.4, 32.15]], "largest_force_eV_per_A": 0.033}, "notes_on_the_results": {"warnings": ["ZnIn₂Te₄'s bare levels, and so the dipole, are those of its partly filled plane, and may be far from a real surface's. So may the line-up, where the crystals hardly bond."]}, "run_times": ["structure search with the learned potential PET-MAD and D3 (128 atoms): 167 s on 16 vCPUs (AMD EPYC).", "r²SCAN+rVV10 potentials and edges of a bulk crystal in our DFT code, 2 runs (4 to 7 atoms): 4 to 10 s each on 16 vCPUs (AMD EPYC).", "HSE06 band edges of a bulk crystal in our DFT code, 2 runs (4 to 7 atoms): 7 to 14 s each on 16 vCPUs (AMD EPYC).", "r²SCAN+rVV10 relaxation of a slab in our DFT code, 5 runs (56 to 128 atoms): 90 to 686 s each on 16 vCPUs (Intel Xeon).", "r²SCAN+rVV10 single point of a slab in our DFT code, 5 runs (56 to 128 atoms): 69 to 416 s each on 16 vCPUs (Intel Xeon)."]}